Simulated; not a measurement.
{"material": "Im-3m Mo(100) on I-42d CuAlTe₂(001)", "family": "metals on semiconductors and insulators", "design": {"substrate": "CuAlTe2", "film": "Mo", "fit": 1}, "method": "One abrupt interface between two stoichiometric slabs in vacuum, at 0 K, with the film strained to the substrate. Indices are on the axes of each space group's standard setting. Each crystal was relaxed beforehand in r²SCAN+rVV10 in VASP. The learned potential PET-MAD ranked its faces and endings, and with D3 chose the arrangement, and but for magnetic metals and some other magnets set the film's thinning and inner displacements and each slab's far face, which DFT holds as they are. r²SCAN+rVV10 in our DFT code (PAW, 480 eV, dipole correction) relaxed up to 6 Å on each side of the interface, and the same atoms of each slab alone, for up to three pairs of endings. The values are those of the pair with the highest work of separation less the cost of its two cuts, which is the potential's less what the bare slabs gain in DFT. Band edges are those of the unstrained bulk crystals in HSE06, plus any spin–orbit shift from r²SCAN in VASP, lined up by the atoms' potentials in each slab's middle, and followed to the interface along any field there.", "check_against_measurements": {"summary": "The barriers were compared with published measurements on 249 pairs, whatever face was measured and with a pair's two barriers related by its measured gap, and were 0.45 eV off for electrons and 0.53 for holes (root mean square), with the largest misses on wide gaps. Their differences between two substrates under one metal beat predicting none, though for electrons only narrowly without the gaps of over 5 eV, but those between two metals on one substrate didn't: they were 0.44 eV off against 0.38, though 70% of those measured at 0.2 eV or more had the right sign. The works were compared with those of 62 pairs, mostly from liquid drops on ceramics or glass and then raised by 28% (the median by which the solid metals' calculated surface energies exceed their liquids' measured surface tensions), and were 0.76 J/m² too high on average, most of all on nitrides, SiC and diamond, and their differences were worse than predicting none (1.04 against 0.54 J/m²). The dipole is unchecked. Where two metals' barriers were calculated to differ by 0.65 eV or more, the measured difference was typically a third of that, so a ranking of metals is the calculation's, and may not hold in real contacts. The 25 electron barriers that were calculated at 0.6 eV or less, with 1.5 eV or more for holes, were 0.5 eV too low on average. About a fifth of the library was added after this comparison: most of its magnets, ordered alloys and semimetals, every crystal of over 24 atoms, and those with Pr, Nd or a noble gas. Eleven electron barriers with those metals, seven of them Cr's, were then 0.77 eV off, or 0.43 without Cr on BN, which was 2.2 eV too low. Three more were stopped unfinished.", "properties": {"electron barrier": {"bar": "missed, with an error in a change of substrate of 0.63 eV, against a bar of 0.40 and 1.31 for predicting no change", "least_change_taken_as_resolved": "0.65 eV"}, "hole barrier": {"bar": "missed, with an error in a change of substrate of 0.80 eV, against a bar of 0.40 and 1.71 for predicting no change", "least_change_taken_as_resolved": "0.8 eV"}}, "failed": {"a barrier's change between two metals on one substrate": "an error of 0.44 eV, against a bar of 0.40 and 0.38 for predicting no change", "work of separation": "an error in a change of 1.04 J/m², against a bar of 0.45 and 0.54 for predicting no change"}}, "known_limit": "Against measurements of liquid metals on crystals with a gap, this method's works of separation did worse than predicting no change. They are those of ideal, clean faces, and can be many times the measured ones, above all on diamond, SiC and nitrides. Our DFT code often warns that a k-mesh, which is shifted off Γ, lacks the crystal's symmetry. For 107 bulk crystals with that warning, the HSE06 gaps were within 0.1 eV of VASP's. Its effect on the slabs is untested.", "warnings": ["Nothing tests how far the two crystals would react in time, or whether this interface could be grown. Other faces, endings or oxygen contents can give very different values."], "caution": "Some of these results are doubtful; see the notes after them.", "substrate": {"formula": "CuAlTe2", "space_group": "I-42d", "lattice_lengths_A": [6.017, 6.017, 11.96], "face": "(001)", "cells_in_the_ending": 1, "outer_planes_before_relaxing": "Te, CuAl at 1.5 Å, Te₂ at 3.0 Å (the cut goes through a plane of Te₂, and leaves it partly filled, with Te)", "on_the_relaxed_bare_face": "each element's outermost atom lies at a depth of 0.0 Å for Te, 2.0 Å for Cu and 2.1 Å for Al", "hse06_gap_eV": 2.11, "r2scan_rvv10_gap_without_spin_orbit_coupling_eV": 1.69, "spin_orbit_coupling_included": true, "bare_ionisation_energy_eV": 5.93, "bare_electron_affinity_eV": 3.81}, "film": {"formula": "Mo", "space_group": "Im-3m", "lattice_lengths_A": [3.149, 3.149, 3.149], "face": "(100)", "cells_in_the_ending": 1, "outer_planes_before_relaxing": "Mo, Mo at 1.6 Å", "note": "The lattice lengths are the unstrained crystal's, and the bare levels the strained film's.", "bare_work_function_eV": 4.24}, "fit": "4 cells of Mo(100) on 1 of CuAlTe₂(001), with [010] along [100], in 36.2 Å² and 60 atoms; the film is strained by −4.5% and −4.5% in the plane and +2.6% along its normal", "values": {"electron_barrier_eV": 1.79, "hole_barrier_eV": 0.32, "work_of_separation_J_per_m2": 2.49, "shortest_distance_across_A": 2.66, "interface_dipole_eV": -1.36}, "standard_errors": {"electron_barrier_eV": 0.2, "hole_barrier_eV": 0.2, "interface_dipole_eV": 0.2}, "definitions": {"electron_barrier_eV": "The substrate's conduction edge less the Fermi level.", "hole_barrier_eV": "The Fermi level less the substrate's valence edge.", "work_of_separation_J_per_m2": "The energy to part the interface into two relaxed slabs, with the film still strained.", "shortest_distance_across_A": "The shortest distance between an atom of the substrate and one of the film.", "interface_dipole_eV": "How far joining raises the film's levels against the substrate's, from where a common vacuum level puts them.", "standard_errors": "Rough allowances for tied endings, a field in a slab, charge in r²SCAN's bands or a semimetal's gap on the k-mesh. They aren't statistical, and leave out the method's own error."}, "search": ["the learned potential PET-MAD, with D3's dispersion, relaxed 32 placings, and has a work of separation of 2.43 J/m² for this one", "CuAlTe₂ ends, before relaxing and in one cell of its face, in Te, CuAl at 1.5 Å, Te₂ at 3.0 Å (the cut goes through a plane of Te₂, and leaves it partly filled, with Te)"], "other_endings": [], "bonding": "shortest distance across 2.66 Å (Mo–Cu, the film's atom first); contacts within 1.17 times their covalent radii and 0.7 Å of both atoms' shortest: Mo–Cu 13.8 per nm² at 2.66–3.03 Å, Mo–Al 11.0 per nm² at 2.72–2.75 Å, Mo–Te 13.8 per nm² at 2.77–3.38 Å", "structure": {"cell_A": [[6.017, 0.0, 0.0], [0.0, 6.017, 0.0], [0.0, 0.0, 48.0]], "symbols": "Te Cu Al Te Te Cu Al Te Te Cu Al Te Te Cu Al Te Te Cu Al Te Te Cu Al Te Te Cu Al Te Mo Mo Mo Mo Mo Mo Mo Mo Mo Mo Mo Mo Mo Mo Mo Mo Mo Mo Mo Mo Mo Mo Mo Mo Mo Mo Mo Mo Mo Mo Mo Mo", "substrate_atoms": 28, "positions_from_the_learned_potential_A": [[4.41, 4.87, 7.34], [3.63, 3.64, 9.33], [5.47, 5.57, 9.43], [1.52, 4.51, 10.66], [4.42, 1.6, 10.7], [2.99, 6.02, 12.15], [0.03, 3.0, 12.2], [4.51, 4.57, 13.68], [1.5, 1.45, 13.68], [0.0, 0.0, 15.18], [3.01, 3.01, 15.18], [4.57, 1.5, 16.67], [1.45, 4.51, 16.67], [0.0, 3.01, 18.17], [3.01, 0.0, 18.17], [1.5, 1.56, 19.66], [4.51, 4.46, 19.66], [3.01, 3.01, 21.16], [0.0, 0.0, 21.16], [1.56, 4.51, 22.65], [4.46, 1.5, 22.65], [2.92, 0.05, 24.23], [0.06, 2.95, 24.15], [4.65, 4.61, 25.47], [1.44, 1.54, 25.81], [5.36, 4.46, 27.91], [5.42, 1.32, 27.8], [2.24, 4.47, 27.72], [5.32, 1.36, 40.66], [3.81, 2.86, 39.19], [5.31, 1.36, 37.5], [3.81, 2.87, 35.91], [5.31, 1.36, 34.28], [3.81, 2.87, 32.67], [5.32, 1.37, 31.09], [3.81, 2.85, 29.42], [2.31, 1.36, 40.66], [0.8, 2.86, 39.19], [2.3, 1.36, 37.5], [0.8, 2.87, 35.91], [2.3, 1.36, 34.29], [0.79, 2.87, 32.68], [2.31, 1.37, 31.07], [0.88, 2.84, 29.48], [5.32, 4.37, 40.66], [3.81, 5.87, 39.19], [5.31, 4.37, 37.5], [3.81, 5.87, 35.91], [5.31, 4.37, 34.27], [3.81, 5.87, 32.68], [5.3, 4.36, 30.96], [3.79, 5.98, 29.49], [2.31, 4.37, 40.66], [0.8, 5.87, 39.19], [2.3, 4.37, 37.5], [0.8, 5.87, 35.91], [2.3, 4.37, 34.28], [0.79, 5.87, 32.71], [2.3, 4.37, 31.1], [0.83, 5.9, 29.59]], "relaxed_positions_A": [[4.41, 4.87, 7.34], [3.63, 3.64, 9.33], [5.47, 5.57, 9.43], [1.52, 4.51, 10.66], [4.42, 1.6, 10.7], [2.99, 6.02, 12.15], [0.03, 3.0, 12.2], [4.51, 4.57, 13.68], [1.5, 1.45, 13.68], [0.0, 0.0, 15.18], [3.01, 3.01, 15.18], [4.57, 1.5, 16.67], [1.45, 4.51, 16.67], [0.0, 3.01, 18.17], [3.01, 0.0, 18.17], [1.5, 1.56, 19.66], [4.51, 4.46, 19.66], [3.01, 3.01, 21.16], [0.0, 0.0, 21.16], [1.56, 4.51, 22.65], [4.46, 1.5, 22.65], [2.92, 0.05, 24.22], [0.02, 2.98, 24.15], [4.72, 4.74, 25.5], [1.4, 1.52, 25.78], [5.35, 4.32, 27.99], [5.44, 1.36, 27.82], [2.32, 4.41, 27.74], [5.36, 1.35, 40.75], [3.85, 2.86, 39.28], [5.35, 1.36, 37.59], [3.84, 2.86, 35.99], [5.35, 1.36, 34.33], [3.85, 2.87, 32.73], [5.36, 1.36, 31.13], [3.8, 2.78, 29.51], [2.35, 1.35, 40.75], [0.84, 2.86, 39.28], [2.34, 1.36, 37.59], [0.84, 2.86, 35.99], [2.34, 1.36, 34.34], [0.83, 2.86, 32.74], [2.35, 1.36, 31.16], [0.93, 2.82, 29.55], [5.36, 4.36, 40.75], [3.85, 5.87, 39.28], [5.35, 4.36, 37.59], [3.84, 5.87, 35.99], [5.35, 4.36, 34.3], [3.85, 5.87, 32.73], [5.34, 4.37, 31.01], [3.84, 5.96, 29.53], [2.35, 4.36, 40.75], [0.84, 5.87, 39.28], [2.34, 4.36, 37.59], [0.84, 5.87, 35.99], [2.34, 4.36, 34.32], [0.83, 5.87, 32.74], [2.34, 4.36, 31.12], [0.88, 5.91, 29.58]], "largest_force_eV_per_A": 0.059}, "notes_on_the_results": {"warnings": ["CuAlTe₂'s bare levels, and so the dipole, are those of its partly filled plane, and may be far from a real surface's. So may the line-up, where the crystals hardly bond.", "The Fermi level has reached r²SCAN's own valence band, whose carriers hold it back, so the barriers are less sure. The edges are read just behind the relaxed atoms.", "The joined cell has rearranged, moving an atom of Al in CuAlTe₂ by 3.0 Å, and another search could end elsewhere.", "The crystals have begun to react or mix, and the values include that. These atoms have lost at least half of their shortest bonds to their own crystal, and are bonded to the other: 1 Al of CuAlTe₂ (from Te to Mo)."]}, "run_times": ["structure search with the learned potential PET-MAD and D3 (60 atoms): 143 s on 16 vCPUs (Intel Xeon).", "r²SCAN+rVV10 potentials and edges of a bulk crystal in our DFT code (8 atoms): 8 s on 16 vCPUs (AMD EPYC).", "HSE06 band edges of a bulk crystal in our DFT code (8 atoms): 17 s on 16 vCPUs (AMD EPYC).", "r²SCAN+rVV10 relaxation of a slab in our DFT code, 3 runs (28 to 60 atoms): 50 to 222 s each on 16 vCPUs (AMD EPYC, Intel Xeon).", "r²SCAN+rVV10 single point of a slab in our DFT code, 3 runs (28 to 60 atoms): 41 to 208 s each on 16 vCPUs (AMD EPYC)."]}